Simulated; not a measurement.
{"formula": "HfTa3B4", "space_group": "Pmm2", "property": "Bader charges", "method": {"name": "r²SCAN, with Bader's analysis of the density", "program": "our DFT code", "known_error": "In our tests on over 100 crystals, our DFT code's and VASP's mean charges of an element differed by 0.01 e in the median, and by about 0.3 e at most, in perchlorates, where our DFT code's match a calculation with all the electrons."}, "notes": ["Sites are numbered by element in the order of the structure's list, and are given only where an element's atoms differ by 0.05 e or more.", "A Bader charge is not an oxidation state: in a salt it's usually smaller, and in an alloy it also counts how the atoms share the space.", "Our own script averages the atoms' charges, and gives any maximum of the density on a bond between two like atoms of a non-metal or metalloid to those atoms.", "Electrons between the atoms, as in an electride, count as an atom's unless the density has a maximum there.", "The values leave out spin–orbit coupling."], "values": {"mean_charges_e": {"Hf": 1.49, "Ta": 1.06, "B": -1.17}, "charges_of_unlike_sites_e": {"Ta1": 1.15, "Ta2": 1.15, "Ta3": 0.88, "B1": -1.16, "B2": -1.14, "B3": -1.15, "B4": -1.22}, "mean_basin_volumes_Å3": {"Hf": 12.2, "Ta": 13.5, "B": 10.0}}, "structure": {"cell": {"a": 3.165, "b": 3.311, "c": 8.851}, "sites": [["Hf", "1a", 0, 0, 0], ["Ta", "1b", 0, 0.5, 0.4992], ["Ta", "1c", 0.5, 0, 0.7049], ["Ta", "1d", 0.5, 0.5, 0.2141], ["B", "1a", 0, 0, 0.2977], ["B", "1b", 0, 0.5, 0.7894], ["B", "1c", 0.5, 0, 0.4148], ["B", "1d", 0.5, 0.5, 0.9018]], "relaxed_in": "r²SCAN", "starting_structure": "a guess, made by putting other elements into another crystal's structure, and relaxing or resizing it with learned potentials"}, "ground_state": {"method": "r²SCAN", "program": "our DFT code", "energy_above_hull_meV_per_atom": 1, "magnetic_order": "none"}, "run_times": {"this_property": ["Our DFT code, r²SCAN single point with Bader charges (8 atoms, 880 k-points): 46 s on 4 vCPUs (AMD EPYC)."]}}